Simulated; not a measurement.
{"formula": "SrPdPt2O6", "space_group": "Cmmm", "property": "effective masses", "method": {"name": "r²SCAN without spin–orbit coupling or phonons, as the bare bands' conductivity masses, averaged over each edge's carriers at 300 K", "program": "The DFT code and BoltzTraP2 26.3.1"}, "notes": ["A carrier's mass is the harmonic mean over directions.", "The distance to the next band is the least at one k-point, among the states within 0.1 eV of the edge.", "Spin–orbit coupling on its heavy atoms can change the masses markedly.", "Coordinates of k are in the reciprocal axes of the conventional cell."], "caution": "Some of these results are doubtful; see the notes after them.", "values": {"electron_mass_mₑ": 2.4, "electron_masses_by_direction_mₑ": {"along c": 1.9, "along a": 2.2, "along b": 3.5}, "electron_density_of_states_mass_mₑ": 2.9, "effective_density_of_conduction_states_at_300_K_per_cm3": 1.2e+20, "conduction_bottom_at": "zone-boundary point k = (0, 1, 0.5)", "distance_to_the_next_conduction_band_eV": 0.39, "hole_mass_mₑ": 2.0, "hole_masses_by_direction_mₑ": {"along a": 1.1, "along c": 2.4, "along b": 5.2}, "hole_density_of_states_mass_mₑ": 3.1, "effective_density_of_valence_states_at_300_K_per_cm3": 1.4e+20, "valence_top_at": "zone-boundary point k = (0, 0, 0.5)", "distance_to_the_next_valence_band_eV": 0.26}, "structure": {"cell": {"a": 7.347, "b": 10.41, "c": 3.219}, "sites": [["Sr", "2a", 0, 0, 0], ["Pd", "2b", 0.5, 0, 0], ["Pt", "4f", 0.25, 0.25, 0.5], ["O", "4j", 0, 0.1731, 0.5], ["O", "8p", 0.202, 0.3676, 0]], "relaxed_in": "r²SCAN", "starting_structure": "a guess, made by putting other elements into another crystal's structure, and relaxing or resizing it with learned potentials"}, "ground_state": {"method": "r²SCAN", "program": "dft", "energy_above_hull_meV_per_atom": 1, "magnetic_order": "none"}, "notes_on_the_results": {"notes": ["HSE06 puts the valence top at zone-boundary point k = (0, 1, 0.5), so the holes' masses may differ from these.", "The gap of these bands, 0.31 eV, is well under HSE06's with spin–orbit coupling, 1.67, so their edges may be other states than the real ones, or have other shapes.", "The remaining notes are on the crystal's structure and ground state.", "In r²SCAN, a gap as narrow as this crystal's is often half the real one, or less."], "on_the_method": {"known_error": "These bands' gap is far from HSE06's, which our tests don't cover, and a light band's mass can then be off by a factor of two or more."}}, "run_times": {"this_property": ["r²SCAN single point with band energies (10 atoms, 168 k-points, bands at 80 k-points): 15 s on 4 vCPUs (AMD EPYC).", "r²SCAN single point with band energies, 4 runs (10 atoms, 168 k-points): from 9 s (bands at 253 k-points) to 11 s (bands at 320 k-points) on 16 vCPUs (AMD EPYC), summing to 41 s.", "BoltzTraP2, band interpolation and Boltzmann transport (10 atoms, 4 bands, 580 irreducible k-points): 9 s on 4 vCPUs (AMD EPYC).", "Together these used 13 vCPU-minutes."]}}